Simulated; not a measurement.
{"formula": "Y6FeBr10", "space_group": "P-1", "property": "orbital make-up of the electronic states", "method": {"name": "r²SCAN+rVV10, with Löwdin's projections of the states", "program": "our DFT code", "known_error": "In our tests on 61 crystals, our DFT code and VASP agreed within 0.05 eV on a centre and 1 point on a share nine times in ten, but another choice of orbitals often changes a share by 10 to 60% of itself, and typically moves a centre by 0.1 eV, or by 0.3 for an early metal's d and 0.7 for a metal's p."}, "notes": ["Our DFT code projects the states on free atoms' orbitals, made orthogonal by Löwdin's method, and our own script averages over energy, so counts and shares are approximate.", "A shell's centre is the mean energy of the middle 80% of its filled states, over all its element's atoms, and its marks are the means around their 10% and 90% points. Its count includes its share of the bonds, so a formally empty shell has one too.", "Energies are from the valence-band top, and states are counted down to −12 eV, or −17 for Y 4d and Br 4p. A shell may have gaps between its marks, so its centre is a mean and needn't be a level. Weight in a distant band can pull a mark far out, and the centre too.", "The shares of the highest filled and the lowest empty state are means over any states that are degenerate with them. Those within 0.3 eV can differ, since a flatter band nearby can outweigh that state.", "The rest of the states lies in shells that aren't named, such as most elements' outer s, or in no orbital, as between the atoms. Most metals' empty p shells aren't projected on, so their neighbours' counts and shares take in part of that weight.", "The d shell of Y is wide enough to take in part of the neighbours' states, so its weight in the filled states can be too high.", "These states are calculated without spin–orbit coupling, which would split Br 4p.", "The remaining notes are on the crystal's structure and ground state.", "Without a U, the gap in r²SCAN+rVV10 of a compound with moments on an open d shell can be several times too narrow.", "r²SCAN+rVV10 can choose the wrong magnetic order, or give one to a crystal that really has none."], "structure": {"cell": {"a": 7.226, "b": 8.925, "c": 8.934, "alpha": 108.23, "beta": 97.24, "gamma": 105.99}, "sites": [["Y", "2i", 0.0275, 0.7073, 0.9104], ["Y", "2i", 0.1185, 0.0424, 0.7564], ["Y", "2i", 0.3726, 0.1414, 0.1841], ["Fe", "1a", 0, 0, 0], ["Br", "2i", 0.0895, 0.3719, 0.819], ["Br", "2i", 0.1988, 0.7307, 0.6392], ["Br", "2i", 0.2651, 0.0883, 0.4657], ["Br", "2i", 0.3637, 0.4666, 0.2786], ["Br", "2i", 0.4516, 0.8158, 0.0897]], "relaxed_in": "r²SCAN+rVV10", "starting_structure": "a guess, made by putting other elements into another crystal's structure, and relaxing or resizing it with learned potentials"}, "values": {"filled_shells": {"Y 4d": {"electrons_per_atom": 1.9, "centre_eV": -2.98, "lower_mark_eV": null, "upper_mark_eV": -0.4}, "Fe 3d": {"electrons_per_atom": 7.0, "centre_eV": -1.36, "lower_mark_eV": -1.7, "upper_mark_eV": -0.8}, "Br 4p": {"electrons_per_atom": 5.4, "centre_eV": -4.86, "lower_mark_eV": -6.0, "upper_mark_eV": -3.8}}, "shares_within_0.3_eV_of_the_valence_band_top_percent": {"Y 4d": 75, "Br 4p": 6, "the rest": 18}, "shares_within_0.3_eV_of_the_conduction_band_bottom_percent": {"Y 4d": 75, "Br 4p": 6, "Fe 3d": 1, "the rest": 18}, "shares_of_the_highest_filled_state_percent": {"Y 4d": 74, "Br 4p": 6, "the rest": 20}, "shares_of_the_lowest_empty_state_percent": {"Y 4d": 77, "Br 4p": 4, "the rest": 19}, "other_spins_edge_below_the_valence_band_top_eV": 0.25, "other_spins_edge_above_the_conduction_band_bottom_eV": 0.79, "top_and_bottom_have_opposite_spins": false}, "ground_state": {"method": "r²SCAN+rVV10", "program": "our DFT code", "energy_above_hull_meV_per_atom": 0, "magnetic_order": "ferrimagnetic", "kind_of_order_is_decided_in_this_method": false}, "notes_on_the_results": {"notes": ["Part of Y 4d lies far down, among the s bands, which pull its lower mark down to −8.2 eV, so that isn't given as a value."]}, "run_times": {"this_property": ["Our DFT code, r²SCAN+rVV10 single point with density of states (17 atoms, 80 k-points, 392-point k-mesh for the density of states, spin-polarised): 9.6 min on 16 vCPUs (Intel Xeon)."]}}